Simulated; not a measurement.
{"series": "Adsorption of the chlorosilanes on W(110), with half a layer of O in threefold hollows (2×1)", "what_changes": "the number of Cl", "about": "These values are gathered from the members' own records, and the series may have further members that aren't given here. A pair of members is compared in the methods that have both. The methods disagree on it if two put it in opposite orders, each by more than any stated margin, and it's otherwise too close to tell if one is within that margin. Signs are counted likewise. A percentage is null where the mean size is within the margin. Agreement between methods doesn't show that they're right.", "quantities": [{"quantity": "adsorption energy, in eV", "methods_and_checks": ["Plane-wave PAW DFT, with one adsorbate in a periodic slab's cell. A learned potential proposed the poses, r²SCAN+rVV10 relaxed the best, and the other functionals took its lowest structure, which they relaxed again on metals and left as it was elsewhere, so another form may be lower in them. Each value is for the lowest structure found in which the adsorbate stays whole, counted from the clean slab and the free adsorbate, and is negative for binding. A member that reacted in every start, or in effect in its lowest structure, is missing. Reactions weren't searched for and no barrier was calculated, so a member with no remark on a lower product may be only metastable too. Members can also differ in their cell, as each one's coverage shows, and unlike surfaces in their slab's thickness and in how fully they're ended."], "members": [{"member": "SiH2Cl2", "note": "0.9 per nm²; no bond to the surface; the search also met a lower product of a reaction, at -1.72 eV in r²SCAN+rVV10; its class is unchecked against measurements", "r²SCAN+rVV10": -0.52, "rev-vdW-DF2": -0.42, "vdW-DF2": -0.41}, {"member": "SiHCl3", "note": "0.9 per nm²; no bond to the surface; the search also met a lower product of a reaction, at -1.66 eV in r²SCAN+rVV10; its class is unchecked against measurements", "r²SCAN+rVV10": -0.51, "rev-vdW-DF2": -0.42, "vdW-DF2": -0.4}, {"member": "SiCl4", "note": "0.9 per nm²; no bond to the surface; the search also met a lower product of a reaction, at -1.70 eV in r²SCAN+rVV10; its class is unchecked against measurements", "r²SCAN+rVV10": -0.52, "rev-vdW-DF2": -0.42, "vdW-DF2": -0.41}], "agreement": {"margin": 0.05, "all methods": {"on_each_member's_sign": {"agree": 3, "disagree": 0}, "on_each_pair's_order": {"agree": 0, "disagree": 0, "too_close_to_tell": 3}}, "rev-vdW-DF2 against r²SCAN+rVV10": {"on_each_member's_sign": {"agree": 3, "disagree": 0}, "on_each_pair's_order": {"agree": 0, "disagree": 0, "too_close_to_tell": 3}, "mean_difference": 0.0967, "mean_absolute_difference_as_percent_of_the_mean_size": 18.7, "mean_absolute_difference_in_changes_between_members_as_percent_of_their_mean_size": null}, "vdW-DF2 against r²SCAN+rVV10": {"on_each_member's_sign": {"agree": 3, "disagree": 0}, "on_each_pair's_order": {"agree": 0, "disagree": 0, "too_close_to_tell": 3}, "mean_difference": 0.11, "mean_absolute_difference_as_percent_of_the_mean_size": 21.3, "mean_absolute_difference_in_changes_between_members_as_percent_of_their_mean_size": null}}}]}